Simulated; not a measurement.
{"formula": "FrLiCdTe2", "space_group": "I-4m2", "property": "effective masses", "method": {"name": "r²SCAN+rVV10 without spin–orbit coupling or phonons, as the bare bands' conductivity masses, averaged over each edge's carriers at 300 K", "program": "The DFT code and BoltzTraP2 26.3.1", "known_error": "In our tests against HSE06 with spin–orbit coupling, r²SCAN's mean masses were 8% off for the electrons of 12 semiconductors and 13% off for the holes of nine, which were mostly too light."}, "notes": ["A carrier's mass is the harmonic mean over directions.", "The distance to the next band is the least at one k-point, among the states within 0.1 eV of the edge.", "Spin–orbit coupling on its heavy atoms can change the masses markedly.", "The remaining notes are on the crystal's structure and ground state.", "Nearly all the compounds of Fr from which the hull is built are copies of like elements' compounds, so a missing competing phase is likelier than usual.", "The gap in r²SCAN+rVV10 is typically 20 to 30% too narrow, by our tests.", "With spin–orbit coupling a gap in r²SCAN+rVV10 is usually too narrow, so it needn't be nearer the real one than the gap without."], "values": {"electron_mass_mₑ": 0.19, "electron_masses_by_direction_mₑ": {"in the ab plane": 0.18, "along c": 0.2}, "electron_density_of_states_mass_mₑ": 0.18, "effective_density_of_conduction_states_at_300_K_per_cm3": 1.9e+18, "conduction_bottom_at": "Γ", "distance_to_the_next_conduction_band_eV": 1.2, "hole_mass_mₑ": 1.3, "hole_masses_by_direction_mₑ": {"in the ab plane": 1.2, "along c": 1.8}, "hole_density_of_states_mass_mₑ": 2.3, "effective_density_of_valence_states_at_300_K_per_cm3": 8.9e+19, "valence_top_at": "Γ", "distance_to_the_next_valence_band_eV": 0.0}, "structure": {"cell": {"a": 4.649, "c": 15.787}, "sites": [["Fr", "2a", 0, 0, 0], ["Li", "2c", 0, 0.5, 0.25], ["Cd", "2d", 0, 0.5, 0.75], ["Te", "4e", 0, 0, 0.3551]], "relaxed_in": "r²SCAN+rVV10", "starting_structure": "a guess, made by putting other elements into another crystal's structure, with its cell estimated from like compounds, by learned potentials and a fit to DFT's volumes"}, "ground_state": {"method": "r²SCAN+rVV10", "program": "dft", "energy_above_hull_meV_per_atom": 0, "magnetic_order": "none"}, "run_times": {"this_property": ["r²SCAN+rVV10 single point with band energies, 3 runs (5 atoms, 75 k-points): from 27 s (bands at 73 k-points) to 51 s (bands at 156 k-points) on 4 vCPUs (Intel Xeon), summing to 1.8 min.", "r²SCAN+rVV10 single point with band energies, 3 runs (5 atoms, 75 k-points): from 17 s (bands at 249 k-points) to 20 s (bands at 320 k-points) on 16 vCPUs (Intel Xeon), summing to 56 s.", "BoltzTraP2, band interpolation and Boltzmann transport (5 atoms, 4 bands, 502 irreducible k-points): 15 s on 4 vCPUs (AMD EPYC).", "Together these used 23 vCPU-minutes."]}}